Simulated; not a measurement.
{"subject": "Segregation of Sb to the Σ13 (320)[001] symmetric tilt boundary of Cu (fcc)", "series": ["Guests at the Σ13 (320)[001] symmetric tilt boundary of Cu (fcc), in which the guest changes", "Sb at the grain boundaries of Cu (fcc), in which the boundary changes", "Sb at the Σ13 (320)[001] symmetric tilt boundary of fcc metals, in which the host changes"], "method": "Plane-wave PAW r²SCAN, at a cutoff of 450 eV, with no spin–orbit coupling, zero-point energy or entropy. The periodic cell has 150 sites and one guest for every 0.69 nm² of the boundary, 8.4 Å from its images. Its size is fixed, and its second boundary, whose atoms are held, is 12.6 Å away. The learned potential PET-MAD proposed forms at the boundary from 23 starts. r²SCAN relaxed 7 of those forms, mostly the likeliest to be lowest. The perfect crystal, in a cell of 108 sites, was searched likewise. The starts had the guest both on sites and in holes, and an atom that it replaces goes to the perfect crystal. A guest beside a vacancy wasn't tried, and a large one may lie lower there. Relaxations ran to 0.015 eV/Å, looser than the program's default, on 6 k-points with a Gaussian smearing of 0.25 eV. Each energy is a single point on 35 k-points, at a smearing of 0.15 eV, with a search for lower electronic states, extrapolated to no smearing. In those the program solves a few k-points and interpolates to the rest, which isn't its default, and the search's trials take a coarser mesh. The other cells' meshes are about as dense. The other methods are such single points on r²SCAN's lowest structures, scaled to their own volume of Cu: PBEsol (360 eV, lengths × 0.9964) and RPBE (360 eV, lengths × 1.0269). Neighbours are an element's atoms up to 1.25 times as far as its nearest. A segregation energy is a form's energy less that of the guest's lowest form in the perfect crystal, so a negative one means that the boundary binds it. Whether the guest would dissolve or precipitate isn't tested.", "known_errors": "In our tests on 14 cases in metals, twice the area moved the lowest segregation energy by 0.04 eV on average (6% of the mean size, and at most 0.20 eV), and the change in the work of separation by 0.05 eV on average (5% of the mean size, and at most 0.39 eV). Harder searches on other potentials found a form over 0.05 eV lower, in the bulk or at the boundary, in none of 40 random cases, and on the faces in 1 of 40.", "lab_check": "This sort missed its lab check, of segregation energies in metals. Differences between guests' enthalpies in one metal were off by 0.43 eV, or 139% of their measured size. The median of three of our higher-energy boundaries stood for a polycrystal. Ours is the lowest site's energy at 0 K, while a measurement is made hot, and averages over many sites.", "clean_boundary": {"method": "r²SCAN", "crystal": "fcc", "sigma": 13, "disorientation_deg": 22.62, "energy_J_m2": 0.842, "excess_volume_A": 0.23, "work_of_separation_J_m2": 3.01, "roomiest_hole_radius_A": 1.97, "roomiest_hole_radius_in_the_bulk_A": 1.79, "repeat_in_coincidence_cells": 1, "found_by": "A search of 3,648 trials on interatomic potentials, ranked by the learned PET-MAD, varied the grains' slide, the boundary's number of atoms and its repeat, at the crystal's composition. r²SCAN relaxed the lowest candidates, and this is the lowest of those that ended soundly, or the simplest that ties with it. Another form lies within 3% of its energy."}, "in_the_perfect_crystal": [{"form": "in place of Cu", "r²SCAN": {"site_without_the_guest": {"neighbours": "12 Cu at a mean 2.53 Å", "Voronoi_volume_A3": 11.4}, "guest_to_neighbours_A": {"Cu": [2.62, 2.62, 2.62, 2.62, 2.62, 2.62, 2.62, 2.62, 2.62, 2.62, 2.62, 2.62]}, "guest_Voronoi_volume_A3": 12.7, "largest_move_of_the_host_A": 0.09, "guest_Bader_charge_e": 0.09}}], "at_the_boundary": [{"form": "in place of Cu, on the plane (the roomiest site)", "such_places_per_nm2": 4.34, "r²SCAN": {"site_without_the_guest": {"neighbours": "13 Cu at a mean 2.68 Å", "Voronoi_volume_A3": 13.4}, "guest_to_neighbours_A": {"Cu": [2.72, 2.72, 2.72, 2.72, 2.72, 2.72, 2.76, 2.76, 2.76, 2.76, 2.8, 2.88, 2.89]}, "guest_Voronoi_volume_A3": 14.9, "largest_move_of_the_host_A": 0.14, "guest_Bader_charge_e": 0.06, "segregation_energy_eV": -1.0}}, {"form": "in place of Cu, 2.7 Å from the plane", "such_places_per_nm2": 8.68, "r²SCAN": {"site_without_the_guest": {"neighbours": "12 Cu at a mean 2.55 Å", "Voronoi_volume_A3": 11.8}, "guest_off_that_site_A": 0.5, "guest_to_neighbours_A": {"Cu": [2.66, 2.67, 2.67, 2.73, 2.73, 2.78, 2.78, 2.78, 2.78, 2.78, 2.81, 2.85, 2.92]}, "guest_Voronoi_volume_A3": 14.8, "largest_move_of_the_host_A": 1.1, "guest_Bader_charge_e": 0.06, "segregation_energy_eV": -0.7}}, {"form": "in place of Cu, 1.7 Å from the plane", "such_places_per_nm2": 8.68, "r²SCAN": {"site_without_the_guest": {"neighbours": "11 Cu at a mean 2.56 Å", "Voronoi_volume_A3": 12.5}, "guest_to_neighbours_A": {"Cu": [2.5, 2.5, 2.53, 2.67, 2.67, 2.68, 2.68, 2.78, 2.9, 2.91, 2.91]}, "guest_Voronoi_volume_A3": 14.3, "largest_move_of_the_host_A": 0.2, "guest_Bader_charge_e": 0.11, "segregation_energy_eV": -0.52}}, {"form": "in place of Cu, 1.3 Å from the plane", "such_places_per_nm2": 8.68, "r²SCAN": {"site_without_the_guest": {"neighbours": "12 Cu at a mean 2.56 Å", "Voronoi_volume_A3": 11.8}, "guest_to_neighbours_A": {"Cu": [2.55, 2.6, 2.6, 2.61, 2.63, 2.63, 2.69, 2.73, 2.73, 2.75, 2.75, 2.76]}, "guest_Voronoi_volume_A3": 13.5, "largest_move_of_the_host_A": 0.21, "guest_Bader_charge_e": 0.04, "segregation_energy_eV": -0.38}}, {"form": "on a site of Cu, whose atom it has pushed into a hole, 1.3 Å from the plane", "such_places_per_nm2": 8.68, "r²SCAN": {"site_without_the_guest": {"neighbours": "12 Cu at a mean 2.56 Å", "Voronoi_volume_A3": 11.8}, "guest_to_neighbours_A": {"Cu": [2.62, 2.63, 2.64, 2.64, 2.65, 2.65, 2.72, 2.75, 2.76, 2.77, 2.78, 2.86, 2.87]}, "guest_Voronoi_volume_A3": 13.8, "largest_move_of_the_host_but_for_the_pushed_atom_A": 0.59, "guest_Bader_charge_e": 0.06, "segregation_energy_eV": -0.19}}, {"form": "in place of Cu, 1.1 Å from the plane (the tightest site)", "such_places_per_nm2": 8.68, "r²SCAN": {"site_without_the_guest": {"neighbours": "10 Cu at a mean 2.46 Å", "Voronoi_volume_A3": 11.3}, "guest_to_neighbours_A": {"Cu": [2.39, 2.52, 2.52, 2.53, 2.6, 2.6, 2.63, 2.67, 2.67, 2.75]}, "guest_Voronoi_volume_A3": 13.4, "largest_move_of_the_host_A": 0.28, "guest_Bader_charge_e": 0.09, "segregation_energy_eV": -0.18}}], "lowest_form": {"segregation_energy_eV": {"r²SCAN": -1.0, "PBEsol": -0.99, "RPBE": -0.81}, "agreement": "The methods agree on the sign. In r²SCAN, PBEsol and RPBE the boundary binds the guest. They span 0.19 eV, or 19% of the largest."}, "cohesion": {"method": "The cell is parted at the weakest cut that was found for the clean boundary (others may be as weak) by 13 Å of vacuum, with a dipole correction, and relaxed. The change in the work of separation is the guest's energy on the faces less that in its lowest form at the boundary (Rice and Wang's measure), so a positive one strengthens it and a negative one embrittles it. This is ideal brittle parting, with no plasticity, and it matters only as far as the guest gathers there. r²SCAN relaxed 5 of the potential's forms on the faces.", "lab_check": "This sort passed its lab check, of the sign of a guest's effect on cohesion in metals. Most of those measurements are loose, and the size of the change is unchecked.", "with_the_guest_in_its_lowest_form_on_or_just_under_either_face": {"form": "added, 0.9 Å beyond the outermost plane of a face", "r²SCAN": {"guest_to_neighbours_A": {"Cu": [2.62, 2.64, 2.64, 2.67, 2.67, 2.76]}, "largest_move_of_the_host_A": 0.08, "guest_Bader_charge_e": -0.06, "change_in_work_function_eV": 0.15, "segregation_energy_eV": -2.34}, "change_in_work_of_separation_eV_per_guest": {"r²SCAN": -1.34, "PBEsol": -1.16, "RPBE": -1.04}, "at_this_coverage": {"r²SCAN": {"J_m2": -0.31, "percent_of_the_clean_work": -10.3}}, "agreement": "The methods agree on the sign. In r²SCAN, PBEsol and RPBE it lowers the work of separation of the boundary. They span 0.30 eV, or 22% of the largest."}, "with_the_guest_left_where_that_cut_finds_it": {"form": "0.9 Å beyond the outermost plane of a face, with one Cu site left empty on the other face", "r²SCAN": {"site_without_the_guest": {"neighbours": "7 Cu at a mean 2.48 Å"}, "guest_to_neighbours_A": {"Cu": [2.62, 2.64, 2.64, 2.67, 2.67, 2.76]}, "largest_move_of_the_host_A": 0.12, "guest_Bader_charge_e": -0.06, "change_in_work_function_eV": 0.15, "segregation_energy_eV": -2.06}, "change_in_work_of_separation_eV_per_guest": {"r²SCAN": -1.06, "PBEsol": -0.86, "RPBE": -0.82}, "at_this_coverage": {"r²SCAN": {"J_m2": -0.25, "percent_of_the_clean_work": -8.2}}, "agreement": "The methods agree on the sign. In r²SCAN, PBEsol and RPBE it lowers the work of this parting, which isn't the easiest. They span 0.24 eV, or 23% of the largest."}}, "structure": {"about": "The lowest form at the boundary, relaxed in r²SCAN, in Å, from the guest outwards. The boundary is normal to z.", "cell": [[5.363, 6.446, 0.0], [-5.363, 6.446, 0.0], [0.0, 0.0, 25.242]], "atoms": "Sb 0.00 0.00 0.00; Cu 0.00 -2.46 1.16; Cu 0.00 -2.46 -1.16; Cu 1.82 1.54 1.32; Cu -1.82 1.54 -1.32; Cu 1.82 1.54 -1.32; Cu -1.82 1.54 1.32; Cu 1.81 -0.92 1.87; Cu 1.81 -0.92 -1.87; Cu -1.81 -0.92 1.87; Cu -1.81 -0.92 -1.87; Cu 0.00 2.80 0.00; Cu 0.00 0.55 2.83; Cu 0.00 0.55 -2.83; Cu 3.61 0.01 0.00; Cu -3.61 0.01 0.00; Cu 0.00 3.03 2.47; Cu 0.00 3.03 -2.47; Cu 0.00 -1.92 3.48; Cu 0.00 -1.92 -3.48; Cu 1.78 -3.76 0.00; Cu -1.78 -3.76 0.00; Cu 3.59 0.52 2.75; Cu 3.59 0.52 -2.75; Cu -3.59 0.52 2.75; Cu -3.59 0.52 -2.75; Cu 1.81 4.05 1.14; Cu 1.81 4.05 -1.14; Cu -1.81 4.05 -1.14; Cu -1.81 4.05 1.14; Cu 1.79 -3.44 2.47; Cu -1.79 -3.44 2.47; Cu 1.79 -3.44 -2.47; Cu -1.79 -3.44 -2.48; Cu 1.79 2.01 3.85; Cu -1.79 2.01 3.85; Cu -1.79 2.01 -3.85; Cu 1.79 2.01 -3.85; Cu 1.79 -0.44 4.34; Cu -1.80 -0.43 4.34; Cu 1.79 -0.43 -4.34; Cu -1.80 -0.43 -4.34; Cu 0.00 -4.95 1.28; Cu 0.00 -4.95 -1.28; Cu 3.58 -1.91 3.46; Cu 3.58 -1.91 -3.46; Cu -3.58 -1.91 3.46; Cu -3.58 -1.91 -3.46; Cu 0.00 1.04 5.31; Cu 0.00 1.04 -5.31; Cu 0.00 5.53 1.75; Cu 0.00 5.53 -1.75; Cu 0.00 -4.43 3.84; Cu 0.00 -4.43 -3.84; Cu 1.79 -2.92 4.91; Cu 1.79 -2.92 -4.91; Cu -1.79 -2.92 4.91; Cu -1.79 -2.92 -4.91; Cu 0.00 3.52 4.91; Cu 0.00 3.53 -4.91; Cu 0.00 -1.42 5.89; Cu 0.00 -1.42 -5.89; Cu 3.58 1.04 5.29; Cu 3.58 1.04 -5.29; Cu -3.59 1.04 5.29; Cu -3.59 1.04 -5.29; Cu 1.79 0.05 6.79; Cu -1.80 0.05 6.79; Cu 1.79 0.05 -6.79; Cu -1.80 0.05 -6.79; Cu 3.58 -1.42 5.88; Cu -3.58 -1.42 5.88; Cu 3.58 -1.42 -5.88; Cu -3.58 -1.42 -5.88; Cu 1.79 2.54 6.34; Cu -1.79 2.54 6.34; Cu -1.79 2.54 -6.34; Cu 1.79 2.54 -6.34; Cu 0.00 6.00 4.31; Cu 0.00 6.00 -4.31; Cu 0.00 -3.90 6.33; Cu 0.00 -3.90 -6.33; Cu 0.00 1.55 7.76; Cu 0.00 1.55 -7.76; Cu 1.79 -2.40 7.38; Cu -1.79 -2.40 7.38; Cu 1.79 -2.40 -7.38; Cu -1.79 -2.40 -7.38; Cu 0.00 -0.93 8.35; Cu 0.00 -0.93 -8.36; Cu 0.00 4.04 7.38; Cu 0.00 4.04 -7.38; Cu 3.58 1.55 7.75; Cu 3.58 1.55 -7.76; Cu -3.58 1.55 7.75; Cu -3.58 1.55 -7.75; Cu 3.58 -0.93 8.35; Cu -3.58 -0.93 8.35; Cu 3.58 -0.93 -8.35; Cu -3.58 -0.93 -8.35; Cu 0.00 -6.40 6.78; Cu 0.00 -6.40 -6.78; Cu 1.79 0.54 9.19; Cu -1.79 0.54 9.19; Cu 1.79 0.54 -9.19; Cu -1.79 0.54 -9.19; Cu 0.00 -3.38 8.82; Cu 0.00 -3.38 -8.82; Cu 1.79 3.07 8.82; Cu -1.79 3.07 8.82; Cu -1.79 3.06 -8.82; Cu 1.79 3.06 -8.82; Cu 1.79 -1.88 9.91; Cu -1.79 -1.88 9.91; Cu 1.79 -1.88 -9.92; Cu -1.79 -1.88 -9.92; Cu 0.00 2.07 10.18; Cu 0.00 2.07 -10.18; Cu 0.00 -0.45 10.88; Cu 0.00 -0.45 -10.89; Cu 0.00 4.56 9.91; Cu 0.00 4.56 -9.92; Cu 0.00 -5.91 9.19; Cu 0.00 -5.91 -9.19; Cu 3.58 2.07 10.18; Cu -3.58 2.07 10.18; Cu 3.58 2.06 -10.18; Cu -3.58 2.07 -10.18; Cu 3.57 -0.45 10.88; Cu -3.58 -0.45 10.88; Cu 3.57 -0.45 -10.89; Cu -3.58 -0.45 -10.89; Cu 1.79 1.04 11.49; Cu -1.79 1.04 11.49; Cu 1.79 1.04 -11.49; Cu -1.79 1.04 -11.49; Cu 0.00 -2.88 11.35; Cu 0.00 -2.88 -11.35; Cu 1.79 3.57 11.35; Cu -1.79 3.57 11.35; Cu 1.79 3.57 -11.35; Cu -1.79 3.57 -11.35; Cu 0.00 -5.40 11.49; Cu 0.00 -5.40 -11.49; Cu 1.79 -1.38 12.62; Cu -1.79 -1.38 12.62; Cu 0.00 2.39 12.62; Cu 1.79 -4.06 12.62; Cu -1.79 -4.06 12.62; Cu 0.00 5.06 12.62"}, "run_times": ["relaxations with the learned potential PET-MAD, which propose the guest's sites, 3 runs (108 to 150 atoms): 162 to 294 s each on 16 vCPUs (AMD EPYC).", "r²SCAN relaxation, 4 runs (108 to 109 atoms): 90 to 423 s each on 8 vCPUs (AMD EPYC).", "r²SCAN single point, with a search for lower electronic states, in the DFT code, 3 runs (108 to 150 atoms): 354 to 1,244 s each on 16 vCPUs (AMD EPYC, Intel Xeon).", "r²SCAN single point, with a search for lower electronic states, in the DFT code (108 atoms): 40 s on one H200.", "PBEsol stresses of the perfect crystal, for its lattice, in the DFT code (1 atoms): 4 s on 16 vCPUs (AMD EPYC).", "PBEsol single point, with a search for lower electronic states, in the DFT code, 2 runs (108 atoms): 319 to 322 s each on 8 vCPUs (AMD EPYC).", "RPBE stresses of the perfect crystal, for its lattice, in the DFT code (1 atoms): 5 s on 16 vCPUs (AMD EPYC).", "RPBE single point, with a search for lower electronic states, in the DFT code, 2 runs (108 atoms): 349 to 466 s each on 8 vCPUs (AMD EPYC).", "r²SCAN relaxation, 12 runs (150 to 151 atoms): 109 to 899 s each on 16 vCPUs (AMD EPYC, AMD EPYC 9755, Intel Xeon, Intel Xeon 6975P-C).", "r²SCAN relaxation, 7 runs (150 to 151 atoms): 10 to 15 s each on one H100.", "r²SCAN single point, with a search for lower electronic states, in the DFT code, 9 runs (150 to 151 atoms): 46 to 65 s each on one H100.", "PBEsol single point, with a search for lower electronic states, in the DFT code, 3 runs (150 to 151 atoms): 23 to 39 s each on one H100.", "PBEsol single point, with a search for lower electronic states, in the DFT code, 2 runs (150 atoms): 21 to 34 s each on one H200.", "RPBE single point, with a search for lower electronic states, in the DFT code, 3 runs (150 to 151 atoms): 29 to 54 s each on one H100.", "RPBE single point, with a search for lower electronic states, in the DFT code, 2 runs (150 atoms): 21 to 28 s each on one H200.", "r²SCAN relaxation (150 atoms): 16 s on one H200."]}